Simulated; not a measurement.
{"property": "segregation of a dopant, solute or vacancy to a planar fault", "host": "RhAl", "host_structure": "B2", "fault": "antiphase boundary on (1 1 0), with a shift of 1/2[1 -1 1]", "guest": "Cu on a site of Al", "series": ["Guests on sites of Al at the antiphase boundary on (1 1 0), with a shift of 1/2[1 -1 1] in B2 RhAl"], "definition": "A segregation energy is that of the cell with the guest at a site, less that with it at the reference, 11.6 Å from the fault's middle. A negative one means that the fault binds the guest. As the clean fault relaxed, its two sides moved 0.8 Å sideways from the ideal structure's.", "method": "r²SCAN, with plane waves and PAW, in a fixed periodic cell of 132 sites, in which the faults lie 23 Å apart and the guest 8.4 Å from its images. The learned potential PET-MAD, which knows no charge, relaxed 15 starts, with the guest or its neighbours pushed off each site. r²SCAN relaxed every atom, from each ideal site, keeping each start's symmetry. The plane waves faded out smoothly about a cutoff of 450 eV, with Gaussian smearing of 0.2 eV, and energies are taken to zero width. It was relaxed on 3×3×1 k-points, and its energy is on 9×8×2. The DFT code's search for lower electronic states ran on each final structure, on the coarser mesh, and included magnetic ones. PBEsol and RPBE repeated the main sites as single points on r²SCAN's structures, at 360 and 360 eV. The structures were scaled by 0.998 for PBEsol and 1.014 for RPBE, which brings the pure host to that functional's own volume. There is no spin–orbit coupling, and no vibration or temperature. Neighbours are listed out to 3.15 Å, or to 1.22 times the nearest one's distance if that is more.", "known_errors": "These segregation energies haven't been checked against measurements. Wider or longer cells, or denser k-meshes, moved the energies of ten substitutional solutes in nonmagnetic elemental metals by 0.005 eV (5%) on average, and at most by 0.02. Larger cells weren't tried in compounds. A search with three times the starts and no symmetry changed one of 13 cases drawn at random, none of them an interstitial, by over 0.01 eV. That was Ni in TiN, by 0.06, which can leave its site in several directions. A metal's expansion is an estimate, corrected by the finer mesh's stress and a guessed stiffness, and can differ by 0.05 Å from its relaxed structure's.", "segregation_energy_on_the_site_nearest_the_fault's_middle_eV": {"r2SCAN": 0.581, "PBEsol": 0.557, "RPBE": 0.52}, "agreement": "The methods agree on the sign. They span 0.061, or 11% of their mean size.", "lowest_site_near_the_fault": {"height_ang": 5.31, "segregation_energy_eV": {"r2SCAN": 0.294, "PBEsol": 0.278, "RPBE": 0.274}}, "sites": [{"height_ang": 1.07, "segregation_energy_eV": {"r2SCAN": 0.581, "PBEsol": 0.557, "RPBE": 0.52}, "r2SCAN": {"without_the_guest": {"neighbours_ang": "1 Rh at 2.560, 2 Rh at 2.568, 2 Rh at 2.594, 2 Rh at 2.648, 2 Al at 2.847, 1 Al at 2.946, 2 Al at 2.979, 1 Al at 3.026", "bader_charge_e": 2.0}, "neighbours_ang": "1 Rh at 2.580, 2 Rh at 2.599, 2 Rh at 2.619, 2 Rh at 2.708, 2 Al at 2.734, 3 Al at 2.944, 1 Al at 3.040", "move_off_the_site_ang": 0.06, "bader_charge_e": 0.05, "segregation_on_the_coarser_mesh_eV": 0.546}}, {"height_ang": 3.18, "segregation_energy_eV": {"r2SCAN": 0.511, "PBEsol": 0.473, "RPBE": 0.468}, "r2SCAN": {"without_the_guest": {"neighbours_ang": "2 Rh at 2.518, 4 Rh at 2.580, 2 Rh at 2.621, 1 Al at 2.946, 2 Al at 2.979, 1 Al at 2.987, 1 Al at 3.003, 1 Al at 3.026", "bader_charge_e": 2.14}, "neighbours_ang": "2 Rh at 2.556, 4 Rh at 2.600, 2 Rh at 2.619, 1 Al at 2.919, 1 Al at 2.932, 3 Al at 2.949, 1 Al at 3.028", "move_off_the_site_ang": 0.03, "bader_charge_e": 0.15, "segregation_on_the_coarser_mesh_eV": 0.475}}, {"height_ang": 5.31, "segregation_energy_eV": {"r2SCAN": 0.294, "PBEsol": 0.278, "RPBE": 0.274}, "r2SCAN": {"without_the_guest": {"neighbours_ang": "2 Rh at 2.539, 4 Rh at 2.580, 2 Rh at 2.595, 3 Al at 2.979, 2 Al at 2.986, 1 Al at 3.003", "bader_charge_e": 2.15}, "neighbours_ang": "2 Rh at 2.580, 6 Rh at 2.604, 1 Al at 2.923, 1 Al at 2.928, 2 Al at 2.944, 1 Al at 2.967, 1 Al at 2.989", "move_off_the_site_ang": 0.02, "bader_charge_e": 0.14, "segregation_on_the_coarser_mesh_eV": 0.265}}, {"height_ang": 9.53, "segregation_energy_eV": {"r2SCAN": 0.025}, "r2SCAN": {"without_the_guest": {"neighbours_ang": "2 Rh at 2.570, 6 Rh at 2.580, 5 Al at 2.979, 1 Al at 2.984", "bader_charge_e": 2.15}, "neighbours_ang": "2 Rh at 2.600, 6 Rh at 2.607, 4 Al at 2.939, 2 Al at 2.947", "move_off_the_site_ang": 0.0, "bader_charge_e": 0.14, "segregation_on_the_coarser_mesh_eV": 0.022}}, {"height_ang": 11.64, "role": "the reference", "stands_at_eV": 0.0, "r2SCAN": {"without_the_guest": {"neighbours_ang": "8 Rh at 2.579, 6 Al at 2.979", "bader_charge_e": 2.15}, "neighbours_ang": "8 Rh at 2.607, 6 Al at 2.940", "move_off_the_site_ang": 0.0, "bader_charge_e": 0.14}}], "relaxation_volume_at_the_reference_from_the_cell's_pressure_r2SCAN_ang3": -1.7, "clean_fault_r2SCAN": {"energy_mJ_per_m2": 744, "expansion_along_the_normal_ang": 0.2, "volume_for_each_site_ang3": 13.33}, "perfect_crystal_r2SCAN": {"space_group": "Pm-3m (221)", "unstrained_cell_to_which_the_indices_refer": {"a_ang": 2.979, "b_ang": 2.979, "c_ang": 2.979, "alpha": 90.0, "beta": 90.0, "gamma": 90.0}, "bulk_modulus_at_fixed_shape_and_sites_GPa": 213}, "structures_r2SCAN": {"about": "The atoms are those nearest the guest, in Å from it, with z along the fault's normal.", "cell_ang": [[0.0, 8.425, 0.0], [-8.936, 0.0, 0.0], [-1.489, 0.828, 23.366]], "at_a_height_of_1.07_ang": ["Cu 0.000 0.000 0.000", "Rh 0.002 1.176 -2.296", "Rh 1.509 -2.111 0.148", "Rh -1.510 -2.111 0.148", "Rh 1.491 2.150 0.124", "Rh -1.491 2.150 0.123", "Rh 1.495 -0.063 2.255", "Rh -1.495 -0.063 2.257", "Al -1.458 -0.936 -2.114", "Al 1.460 -0.936 -2.115", "Al -2.943 0.011 0.067", "Al 0.000 2.019 2.142", "Al 2.945 0.011 0.067", "Al 0.000 -2.143 2.157", "Rh 0.001 -3.073 -2.249", "Rh -2.966 1.137 -2.243", "Rh 2.970 1.137 -2.244", "Al 1.495 3.270 -2.167", "Al -1.494 3.270 -2.167", "Al 0.001 -4.200 0.059", "Al -2.969 2.050 2.164", "Al 2.970 2.050 2.165", "Al 2.979 -2.164 2.175", "Al -2.978 -2.164 2.175", "Al 0.000 -0.068 4.296", "Rh 0.001 -0.897 -4.349", "Al -1.491 1.210 -4.287", "Al 1.493 1.210 -4.288"], "at_the_reference": ["Cu 0.000 0.000 0.000", "Rh 1.504 0.000 2.126", "Rh -1.504 0.000 -2.126", "Rh -1.505 0.000 2.127", "Rh 1.505 0.000 -2.127", "Rh 1.503 -2.131 0.000", "Rh 1.504 2.131 0.000", "Rh -1.504 -2.131 0.000", "Rh -1.503 2.131 0.000", "Al 2.939 0.000 0.000", "Al -2.939 0.000 0.000", "Al -0.001 -2.079 2.079", "Al 0.001 -2.079 -2.079", "Al -0.001 2.079 2.079", "Al 0.001 2.079 -2.079", "Al 2.974 -2.106 2.103", "Al 2.974 2.106 2.103", "Al -2.974 -2.106 -2.103", "Al -2.974 2.106 -2.103", "Al 2.975 -2.106 -2.103", "Al 2.975 2.106 -2.103", "Al -2.975 -2.106 2.103", "Al -2.975 2.106 2.103", "Al -0.001 -0.001 4.213", "Al 0.001 0.001 -4.213", "Al 0.000 4.213 0.000"]}, "run_times": ["r²SCAN relaxation of the perfect crystal, in the DFT code (2 atoms): 13 s on 8 vCPUs (AMD EPYC).", "a search of a boundary's structures on the learned potential PET-MAD (22 atoms): 45 s on 16 vCPUs (AMD EPYC).", "r²SCAN relaxation of a fault, with single points of it and of the perfect crystal, in the DFT code (22 atoms): 514 s on 16 vCPUs (AMD EPYC).", "a search of a guest's sites and forms on the learned potential PET-MAD (132 atoms): 44 s on 16 vCPUs (AMD EPYC).", "r²SCAN runs of the wide cell without a guest, in the DFT code, 2 runs (132 atoms): 329 to 332 s each on 16 vCPUs (AMD EPYC, Intel Xeon).", "r²SCAN relaxation and single point of a guest at one site, in the DFT code, 5 runs (132 atoms): 916 to 3,051 s each on 16 vCPUs (AMD EPYC, AMD EPYC 9755, Intel Xeon).", "PBEsol search for the perfect crystal's volume, in the DFT code (2 atoms): 5 s on 8 vCPUs (AMD EPYC).", "PBEsol single points on r²SCAN's structures, in the DFT code, 4 runs (132 atoms): 645 to 1,083 s each on 16 vCPUs (Intel Xeon, Intel Xeon 6975P-C).", "RPBE search for the perfect crystal's volume, in the DFT code (2 atoms): 7 s on 8 vCPUs (AMD EPYC).", "RPBE single points on r²SCAN's structures, in the DFT code, 4 runs (132 atoms): 856 to 1,363 s each on 16 vCPUs (Intel Xeon, Intel Xeon Platinum 8488C)."]}